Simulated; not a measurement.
{"reaction": "Ru(dmbd)(CO)3 + CH3 → Ru(CH3C(CH2)C(CH2)CH2)(CO)3 + CH4", "what": "Abstraction in the gas: CH3 takes H from C.", "abbreviations": {"dmbd": "2,3-dimethylbutadiene, C6H10"}, "about": "One reaction of two uncharged molecules in the gas. The first is a precursor for atomic layer or chemical vapour deposition, a fragment of one or the product of its earlier exchanges, and the other a co-reactant, etchant, by-product or radical that it may meet. Such reactions run where doses overlap, and are only analogues of those on a surface. The reaction was listed by rule, so the same pair may react faster in another way, and its molecules may never have been made. Each is taken as a monomer, though some, such as BH3 and many of Al's, dimerise. Formulas show which atoms are joined, and no multiple bonds.", "method": {"program": "PySCF 2.15.1, in Gaussian basis sets with density fitting. Elements beyond Kr have scalar-relativistic core potentials, and lighter ones no relativity.", "search": "The learned potential OrbMol-v2 searched each molecule's shapes, conformers and spins. It sought the path from random guesses with the bonds half made, and by drawing the free molecules together, and followed each saddle down on both sides. Isomers of one complex are taken to interconvert freely.", "structures": "The lowest few forms of each molecule and the lowest path's saddles were relaxed in ωB97X-D3(BJ), in def2-TZVP with def2-SVP on C and H. So were that path's intermediates, and the reactants' complex and the deepest one where the potential binds them by over 34 kJ/mol, in one whole spin. That functional also gave the harmonic vibrations (by finite differences), the dipoles, the Mayer bond orders and the Hirshfeld charges, whose free atoms are spherical, spin-restricted Hartree–Fock ones.", "energies": "Single points on those structures in def2-TZVPD, with no counterpoise correction. ωB97M-V is the main method, and each molecule has the spin that is lowest in it. Open shells are unrestricted, and so is a singlet saddle, pair's complex or molecule with a partly filled d shell, where ωB97X-D3(BJ) finds that lower. Those states were tested for stability only in that functional, from which the others start. The d⁰ molecules of Cr, Ru and Os were tested too, unless a doubt says otherwise, but are taken as open shells only where all four functionals prefer that by 8 kJ/mol or more, since exact exchange favours it. Other singlet molecules are restricted and untested. r²SCAN has no exact exchange, and usually puts barriers too low. Spin–orbit coupling is left out, but for the levels of free O, OH and halogen atoms, which are from separate first-order PBE0 runs in our DFT code.", "thermal_terms": "Ideal gases at 1 bar, of rigid rotors with unscaled harmonic vibrations, each in one conformer. The entropy of modes under about 100 cm⁻¹ is damped by Grimme's formula. All the methods share these terms.", "rates": "Transition-state theory from the free reactants over each saddle, with Eckart's tunnelling. That is in series with their meeting, as hard spheres 5 Å across, and with the products' parting, by detailed balance with such a meeting (or for a single product, with its falling apart at kT/h). They're forward rates, in the limit of high pressure, with any complex in a steady state. An error of 10 kJ/mol changes one eightfold at 300 °C. The shared entropies' error can be tenfold too, and isn't in the spread."}, "known_errors": ["Against measurements on small molecules, ωB97M-V missed three of our five marks. Its reaction enthalpies are off by 7 kJ/mol on average (8%) in 27 cases with no transition metal, which passed, and by 20 (24%) in 14 with one, which missed. Its 16 rates of abstraction are off threefold on average, which passed. Its 12 other rates are off twentyfold, and their changes between like cases by 106%, which missed. The worst are its only two of transition metals: Ti(NMe2)4 with NH3 is ten million times too slow, for no known reason, and Fe(CO)4 with H2, which changes spin, 20,000 times too fast. Its 20 activation energies are off by 7 kJ/mol (42%), which missed. In that order CCSD(T), which lacks that Ti case, is off by 6%, 16%, elevenfold, eightfold and 21%. Four more cases have no calculated rate. Nearly all the rates are of silanes and germanes, and none is of Mo, W, Ru, Rh or Ir, nor of an exchange between centres, a silylation, an addition to an oxo or a transfer of O.", "In 47 random cases with a rate, most of them small, a separate search from other random starts gave one over ten times higher in 1 (2%), by 300,000 times, and over ten times lower in 2.", "DFT refines only the potential's lowest saddle for a stage, unless that fails. "], "molecules": {"Ru(dmbd)(CO)3": {"spin": "singlet", "reacting_bonds": ["C–H 1.10 Å, order 0.96"], "charges_e": ["Ru +0.29", "C -0.11"], "dipole_D": 2.75, "symmetry_number": 1}, "CH3": {"spin": "doublet", "dipole_D": 0.0, "symmetry_number": 6}, "Ru(CH3C(CH2)C(CH2)CH2)(CO)3": {"spin": "doublet", "charges_e": ["Ru +0.29"], "dipole_D": 2.31, "symmetry_number": 1}, "CH4": {"spin": "singlet", "reacting_bonds": ["C–H 1.10 Å, order 1.00"], "dipole_D": 0.0, "symmetry_number": 12}}, "reaction_enthalpy_at_298_K_kJ_mol": {"ωB97M-V": -48.2, "PW6B95-D3(BJ)": -56.8, "PBE0-D3(BJ)": -50.6, "r²SCAN-D4": -52.4, "range": "8.6 kJ/mol, 17% of their mean size", "signs": "agree"}, "of_which_zero_point_kJ_mol": 3.5, "reaction_entropy_at_298_K_J_mol_K": -2.3, "ωB97M-V_reaction_free_energy_at_1_bar_kJ_mol": {"100 °C": -47.3, "200 °C": -47.0, "300 °C": -46.7, "400 °C": -46.3}, "paths": [{"whole_spin": "doublet", "tries": 208, "path": "The lowest found. A lower one may exist.", "stages": [{"saddle_between": "the reactants' complex and the products' complex, by descents on the potential, whose saddle is like this one", "imaginary_mode_cm-1": "1802i", "enthalpy_over_the_free_reactants_at_298_K_kJ_mol": {"ωB97M-V": 43.3, "PW6B95-D3(BJ)": 32.1, "PBE0-D3(BJ)": 28.7, "r²SCAN-D4": 26.7, "range": "16.6 kJ/mol, 51% of their mean size", "signs": "agree"}, "of_which_zero_point_kJ_mol": -2.5, "entropy_at_298_K_J_mol_K": -140.1, "parting": ["C–H 1.30 Å, order 0.55"], "forming": ["C–H 1.39 Å, order 0.51"], "charge_on_the_first_reactants_atoms_e": 0.01, "spin_on_them": 0.48, "structure_Å": "Ru 0.00 0.00 0.00; C -0.50 1.05 1.82; H 0.37 1.09 2.49; H -1.06 1.98 1.80; C -1.29 -0.17 1.78; C -2.77 -0.16 1.82; H -3.20 -0.88 2.53; H -3.20 0.84 1.97; H -3.29 -0.55 0.69; C -0.54 -1.38 1.61; C 0.89 -1.24 1.54; H 1.45 -2.14 1.27; H 1.41 -0.61 2.27; C -1.22 -2.72 1.46; H -2.18 -2.65 0.95; H -0.57 -3.41 0.90; H -1.39 -3.16 2.46; C -1.22 1.06 -1.04; O -1.94 1.72 -1.64; C 0.14 -1.37 -1.34; O 0.21 -2.22 -2.11; C 1.61 0.97 -0.37; O 2.59 1.55 -0.52; C -3.89 -0.94 -0.51; H -4.30 -0.02 -0.93; H -3.06 -1.36 -1.09; H -4.64 -1.68 -0.21"}], "lowest_complexes_found": [{"what": "the reactants' complex", "enthalpy_over_the_free_reactants_at_298_K_kJ_mol": {"ωB97M-V": -5.3, "PW6B95-D3(BJ)": -6.3, "PBE0-D3(BJ)": -6.1, "r²SCAN-D4": -5.1, "range": "1.2 kJ/mol, of values near zero", "signs": "agree"}, "entropy_at_298_K_J_mol_K": -103.5, "parting": ["C–H 1.10 Å, order 0.95"], "forming": ["C–H 2.84 Å, order 0.00"], "charge_on_the_first_reactants_atoms_e": -0.01, "spin_on_them": 0.04}]}], "rates": {"°C": [100, 200, 300, 400], "log10_rate_constant_cm3_per_molecule_and_s": {"ωB97M-V": [-18.8, -17.8, -17.1, -16.5], "PW6B95-D3(BJ)": [-17.3, -16.6, -16.1, -15.6], "PBE0-D3(BJ)": [-16.9, -16.2, -15.8, -15.4], "r²SCAN-D4": [-16.6, -16.0, -15.6, -15.2], "range": [2.2, 1.8, 1.5, 1.3]}, "ωB97M-V_log10_chance_per_collision": [-9.5, -8.6, -7.9, -7.4], "ωB97M-V_limited_at_300_°C_by": "a saddle", "ωB97M-V_tunnelling_factor_at_the_highest_saddle": [12.0, 4.2, 2.6, 2.0]}, "run_times": ["search over shapes, conformers and spins, with the learned potential OrbMol-v2, 4 runs (4 to 23 atoms): 9 to 163 s each on 4 vCPUs (AMD EPYC, Intel Xeon).", "ωB97X-D3(BJ) relaxations and vibrations, and single points in four functionals, in PySCF, 2 runs (22 to 23 atoms): 2,639 to 2,676 s each on 16 vCPUs (AMD EPYC, Intel Xeon).", "ωB97X-D3(BJ) relaxations and vibrations, and single points in four functionals, in PySCF, 2 runs (4 to 5 atoms): 15 to 17 s each on 4 vCPUs (AMD EPYC).", "search for a reaction's path, with the learned potential OrbMol-v2, 2 runs (27 atoms): 546 to 1,137 s each on 16 vCPUs (AMD EPYC, Intel Xeon).", "ωB97X-D3(BJ) saddle search and vibrations, and single points in four functionals, in PySCF (27 atoms): 6,222 s on 16 vCPUs (AMD EPYC).", "ωB97X-D3(BJ) relaxation of a complex, its vibrations, and single points in four functionals, in PySCF (27 atoms): 5,603 s on 16 vCPUs (AMD EPYC)."]}